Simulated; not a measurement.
{"formula": "PtP2O6", "space_group": "Pmna", "property": "infrared spectrum", "method": {"name": "r²SCAN, from the harmonic vibrations at Γ and the Born charges", "program": "dft", "known_error": "In our tests of r²SCAN on 200 measured infrared and Raman lines of 41 crystals, half of the frequencies were within 1.6% and nine in ten within 7%, soft ones worst, but no intensity was compared with a measurement."}, "notes": ["By symmetry, the optical modes are 5Ag + 7B1g + 6B2g + 6B3g, seen in Raman spectra alone; 8B1u + 7B2u + 6B3u, seen in infrared spectra alone; and 6Au, seen in neither.", "Only a few kinds of bond are examined in naming a mode's motion, so it may also stretch others.", "The lines are at their harmonic, transverse frequencies. Stability away from Γ wasn't calculated. Intensities are areas, averaged over directions and for a mole of the formula as it's written. A relative one has the largest as 100, and is null where symmetry forbids the line. Brackets give the direction of the field that is absorbed. Only the main shares of the kinetic energy are given.", "The values leave out spin–orbit coupling.", "The remaining notes are on the crystal's structure and ground state.", "In our tests on compounds of Rh, Ir, Pd, Pt or Au with oxygen or a halogen, the gap in r²SCAN was typically 30 to 50% narrower than HSE06's, which may itself be too wide.", "With spin–orbit coupling a gap in r²SCAN is usually too narrow, so it needn't be nearer the real one than the gap without."], "values": {"infrared_active_lines": 21, "strongest_line_cm-1": 1022, "its_intensity_km_per_mol": 2601, "total_intensity_km_per_mol": 7159, "highest_polar_longitudinal_frequency_cm-1": 1285, "lines": [{"frequency_cm-1": 49, "symmetry": "B1g", "relative_intensity": null, "raman_active": true, "kinetic_energy": "O 59%, P 41%"}, {"frequency_cm-1": 66, "symmetry": "B1u (∥ c)", "relative_intensity": 0, "raman_active": false, "kinetic_energy": "Pt 65%, O 27%"}, {"frequency_cm-1": 76, "symmetry": "B1g", "relative_intensity": null, "raman_active": true, "kinetic_energy": "O 87%"}, {"frequency_cm-1": 89, "symmetry": "B2u (∥ b)", "relative_intensity": 0, "raman_active": false, "kinetic_energy": "Pt 92%"}, {"frequency_cm-1": 89, "symmetry": "B2g", "relative_intensity": null, "raman_active": true, "kinetic_energy": "O 77%, P 23%"}, {"frequency_cm-1": 122, "symmetry": "Au", "relative_intensity": null, "raman_active": false, "kinetic_energy": "Pt 85%"}, {"frequency_cm-1": 135, "symmetry": "B1u (∥ c)", "relative_intensity": 0, "raman_active": false, "kinetic_energy": "O 44%, Pt 36%, P 21%"}, {"frequency_cm-1": 192, "symmetry": "B3g", "relative_intensity": null, "raman_active": true, "kinetic_energy": "O 62%, P 38%"}, {"frequency_cm-1": 232, "symmetry": "B2u (∥ b)", "relative_intensity": 0, "raman_active": false, "kinetic_energy": "O 47%, Pt 36%, P 17%"}, {"frequency_cm-1": 237, "symmetry": "B1u (∥ c)", "relative_intensity": 0, "raman_active": false, "kinetic_energy": "O 70%, Pt 20%"}, {"frequency_cm-1": 250, "symmetry": "B3u (∥ a)", "relative_intensity": 0, "raman_active": false, "kinetic_energy": "O 43%, Pt 37%, P 21%"}, {"frequency_cm-1": 254, "symmetry": "B2g", "relative_intensity": null, "raman_active": true, "kinetic_energy": "O 79%, P 21%"}, {"frequency_cm-1": 269, "symmetry": "B1g", "relative_intensity": null, "raman_active": true, "kinetic_energy": "O 95%"}, {"frequency_cm-1": 276, "symmetry": "B2u (∥ b)", "relative_intensity": 0, "raman_active": false, "kinetic_energy": "O 84%"}, {"frequency_cm-1": 296, "symmetry": "B1u (∥ c)", "relative_intensity": 0, "raman_active": false, "kinetic_energy": "O 70%, Pt 17%"}, {"frequency_cm-1": 332, "symmetry": "Ag", "relative_intensity": null, "raman_active": true, "kinetic_energy": "O 97%"}, {"frequency_cm-1": 344, "symmetry": "Au", "relative_intensity": null, "raman_active": false, "kinetic_energy": "O 99%"}, {"frequency_cm-1": 351, "symmetry": "B2g", "relative_intensity": null, "raman_active": true, "kinetic_energy": "O 80%, P 20%"}, {"frequency_cm-1": 368, "symmetry": "B3u (∥ a)", "relative_intensity": 0, "raman_active": false, "kinetic_energy": "O 95%"}, {"frequency_cm-1": 369, "symmetry": "B3g", "relative_intensity": null, "raman_active": true, "kinetic_energy": "O 94%"}, {"frequency_cm-1": 391, "symmetry": "B2u (∥ b)", "relative_intensity": 4, "raman_active": false, "kinetic_energy": "O 72%, P 20%"}, {"frequency_cm-1": 416, "symmetry": "B1g", "relative_intensity": null, "raman_active": true, "kinetic_energy": "P 63%, O 37%"}, {"frequency_cm-1": 425, "symmetry": "Ag", "relative_intensity": null, "raman_active": true, "kinetic_energy": "O 83%, P 17%"}, {"frequency_cm-1": 428, "symmetry": "B1u (∥ c)", "relative_intensity": 6, "raman_active": false, "kinetic_energy": "P 55%, O 44%"}, {"frequency_cm-1": 438, "symmetry": "Au", "relative_intensity": null, "raman_active": false, "kinetic_energy": "O 66%, P 22%"}, {"frequency_cm-1": 481, "symmetry": "B3u (∥ a)", "relative_intensity": 21, "raman_active": false, "kinetic_energy": "O 81%, P 17%"}, {"frequency_cm-1": 497, "symmetry": "B3g", "relative_intensity": null, "raman_active": true, "kinetic_energy": "O 97%"}, {"frequency_cm-1": 532, "symmetry": "Ag", "relative_intensity": null, "raman_active": true, "kinetic_energy": "O 86%"}, {"frequency_cm-1": 558, "symmetry": "Au", "relative_intensity": null, "raman_active": false, "kinetic_energy": "O 87%"}, {"frequency_cm-1": 561, "symmetry": "B3g", "relative_intensity": null, "raman_active": true, "kinetic_energy": "O 82%, P 18%"}, {"frequency_cm-1": 563, "symmetry": "B3u (∥ a)", "relative_intensity": 0, "raman_active": false, "kinetic_energy": "O 85%"}, {"frequency_cm-1": 580, "symmetry": "B1g", "relative_intensity": null, "raman_active": true, "kinetic_energy": "O 75%, P 25%"}, {"frequency_cm-1": 596, "symmetry": "B1u (∥ c)", "relative_intensity": 18, "raman_active": false, "kinetic_energy": "O 73%, P 20%"}, {"frequency_cm-1": 652, "symmetry": "B2g", "relative_intensity": null, "raman_active": true, "kinetic_energy": "O 72%, P 28%"}, {"frequency_cm-1": 668, "symmetry": "B2u (∥ b)", "relative_intensity": 0, "raman_active": false, "kinetic_energy": "O 73%, P 23%"}, {"frequency_cm-1": 672, "symmetry": "Au", "relative_intensity": null, "raman_active": false, "kinetic_energy": "O 65%, P 34%"}, {"frequency_cm-1": 677, "symmetry": "Ag", "relative_intensity": null, "raman_active": true, "kinetic_energy": "O 63%, P 37%"}, {"frequency_cm-1": 812, "symmetry": "B2g", "relative_intensity": null, "raman_active": true, "kinetic_energy": "P 67%, O 33%", "motion": "stretches P–O"}, {"frequency_cm-1": 812, "symmetry": "B2u (∥ b)", "relative_intensity": 9, "raman_active": false, "kinetic_energy": "P 67%, O 33%", "motion": "stretches P–O"}, {"frequency_cm-1": 918, "symmetry": "B1g", "relative_intensity": null, "raman_active": true, "kinetic_energy": "O 86%", "motion": "stretches P–O"}, {"frequency_cm-1": 919, "symmetry": "B1u (∥ c)", "relative_intensity": 39, "raman_active": false, "kinetic_energy": "O 86%", "motion": "stretches P–O"}, {"frequency_cm-1": 1022, "symmetry": "B3u (∥ a)", "relative_intensity": 100, "raman_active": false, "kinetic_energy": "O 69%, P 31%", "motion": "stretches P–O"}, {"frequency_cm-1": 1035, "symmetry": "B3u (∥ a)", "relative_intensity": 0, "raman_active": false, "kinetic_energy": "O 100%", "motion": "stretches P–O"}, {"frequency_cm-1": 1041, "symmetry": "B3g", "relative_intensity": null, "raman_active": true, "kinetic_energy": "O 100%", "motion": "stretches P–O"}, {"frequency_cm-1": 1138, "symmetry": "Au", "relative_intensity": null, "raman_active": false, "kinetic_energy": "O 70%, P 30%", "motion": "stretches P–O"}, {"frequency_cm-1": 1147, "symmetry": "Ag", "relative_intensity": null, "raman_active": true, "kinetic_energy": "O 72%, P 28%", "motion": "stretches P–O"}, {"frequency_cm-1": 1172, "symmetry": "B1u (∥ c)", "relative_intensity": 4, "raman_active": false, "kinetic_energy": "O 59%, P 41%", "motion": "stretches P–O"}, {"frequency_cm-1": 1182, "symmetry": "B2u (∥ b)", "relative_intensity": 72, "raman_active": false, "kinetic_energy": "O 56%, P 44%", "motion": "stretches P–O"}, {"frequency_cm-1": 1185, "symmetry": "B3g", "relative_intensity": null, "raman_active": true, "kinetic_energy": "O 65%, P 35%", "motion": "stretches P–O"}, {"frequency_cm-1": 1211, "symmetry": "B1g", "relative_intensity": null, "raman_active": true, "kinetic_energy": "O 61%, P 39%", "motion": "stretches P–O"}, {"frequency_cm-1": 1222, "symmetry": "B2g", "relative_intensity": null, "raman_active": true, "kinetic_energy": "O 58%, P 42%", "motion": "stretches P–O"}]}, "structure": {"cell": {"a": 12.47, "b": 4.584, "c": 4.286}, "sites": [["Pt", "2a", 0, 0, 0], ["P", "4f", 0.1723, 0.5, 0], ["O", "4g", 0.25, 0.3531, 0.25], ["O", "8i", 0.114, 0.264, 0.8277]], "relaxed_in": "r²SCAN", "starting_structure": "a guess, made by putting other elements into another crystal's structure, and relaxing or resizing it with learned potentials"}, "ground_state": {"method": "r²SCAN", "program": "dft", "energy_above_hull_meV_per_atom": 0, "magnetic_order": "none"}, "notes_on_the_results": {"notes": ["The Born charges, as means over directions and each element's atoms, are 1.64 for Pt, 3.98 for P and −1.60 for O. A line's dipole needn't follow from the mean Born charges, since their principal values run from 0.11 to 2.41 for Pt and from −3.47 to −0.72 for O."]}, "run_times": {"this_property": ["r²SCAN DFPT Γ-point phonons, permittivity and Born charges with their ground state (18 atoms, 40 k-points, further k-points of its own for the field's response): 38 s on 16 vCPUs (AMD EPYC)."]}}